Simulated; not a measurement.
{"formula": "Fr5I4Cl", "space_group": "Immm", "property": "Bader charges", "method": {"name": "r²SCAN+rVV10, with Bader's analysis of the density", "program": "our DFT code", "known_error": "In our tests on over 100 crystals, our DFT code's and VASP's mean charges of an element differed by 0.01 e in the median, and by about 0.3 e at most, in perchlorates, where our DFT code's match a calculation with all the electrons."}, "notes": ["A Bader charge is not an oxidation state: in a salt it's usually smaller, and in an alloy it also counts how the atoms share the space.", "Our own script averages the atoms' charges, and gives any maximum of the density on a bond between two like atoms of a non-metal or metalloid to those atoms.", "The values leave out spin–orbit coupling.", "The remaining notes are on the crystal's structure and ground state.", "Nearly all the compounds of Fr from which the hull is built are copies of like elements' compounds, so a missing competing phase is likelier than usual.", "The gap of a halide in r²SCAN+rVV10 is typically 25 to 35% too narrow, by our tests.", "With spin–orbit coupling a gap in r²SCAN+rVV10 is usually too narrow, so it needn't be nearer the real one than the gap without."], "values": {"mean_charges_e": {"Fr": 0.83, "I": -0.82, "Cl": -0.87}, "mean_basin_volumes_Å3": {"Fr": 47.4, "I": 62.9, "Cl": 43.1}}, "structure": {"cell": {"a": 5.397, "b": 7.691, "c": 27.157}, "sites": [["Fr", "2a", 0, 0, 0], ["Fr", "4i", 0, 0, 0.2048], ["Fr", "4i", 0, 0, 0.4136], ["I", "4j", 0.5, 0, 0.1014], ["I", "4j", 0.5, 0, 0.3088], ["Cl", "2d", 0.5, 0, 0.5]], "relaxed_in": "r²SCAN+rVV10", "starting_structure": "a guess, made by putting other elements into another crystal's structure, with its cell estimated from like compounds, by learned potentials and a fit to DFT's volumes"}, "ground_state": {"method": "r²SCAN+rVV10", "program": "our DFT code", "energy_above_hull_meV_per_atom": 67, "magnetic_order": "none"}, "notes_on_the_results": {"notes": ["The basins leave out 6% of the cell, where the density is under 0.001 electrons per bohr³."]}, "run_times": {"this_property": ["Our DFT code, r²SCAN+rVV10 single point with Bader charges (10 atoms, 80 k-points): 90 s on 4 vCPUs (Intel Xeon)."]}}